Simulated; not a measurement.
{"series": "Local modes of Si_In–H_i(0) across hosts", "what_changes": "the host", "about": "These values are gathered from the members' own records, and the series may have further members that aren't given here. A pair of members is compared in the methods that have both. The methods disagree on it if two put it in opposite orders, each by more than any stated margin, and it's otherwise too close to tell if one is within that margin. Signs are counted likewise. A percentage is null where the mean size is within the margin. Agreement between methods doesn't show that they're right.", "quantities": [{"quantity": "the harmonic wavenumber of the highest local vibrational mode of the defect's light atoms and their neighbours, in cm⁻¹", "methods_and_checks": ["Plane-wave PAW DFT in VASP, by finite displacements, in cells of 64 to 224 sites. Each method relaxes the defect itself, on one fixed lattice. A mode counts as local only outside the host's phonon bands, so a defect with none may still vibrate faster than one whose mode lies in a gap between them. Another method's value is for the mode that is highest in r²SCAN, though it may not be that method's own highest. It's r²SCAN's value times their ratio, which may be from a smaller cell or fewer k-points. A small v is a vacancy. For modes of H, r²SCAN passed a check against 43 measured lines, mostly stretches, in Si, Ge, III–V and II–VI compounds and oxides. Taking the anharmonic fundamental where one is given, it was 3.3% off on average and 12% at worst, and its changes between defects in one host were 15% off, with the right sign in all 61 that were over 3%. Ten of those stretches have only a harmonic value, which was 5% too high on average. With the same anharmonic shifts, HSE06 was about 4% off (mostly too high), PBEsol 6% (mostly too low) and RPBE 3%."], "members": [{"member": "In₀.₅Ga₀.₅As, with In and Ga in alternate (001) planes (the real alloy is mostly random)", "note": "In r²SCAN it lies 623% above the host's phonon bands. The light atom with the largest share is H (97%), which is nearest to Si at 1.52 Å.", "r²SCAN": 1933.0, "HSE06": 1921.0, "PBEsol": 1798.0, "RPBE": 1861.0}, {"member": "zinc-blende InP", "note": "In r²SCAN it lies 461% above the host's phonon bands. The light atom with the largest share is H (97%), which is nearest to Si at 1.52 Å.", "r²SCAN": 1915.0, "HSE06": 1913.0, "PBEsol": 1784.0, "RPBE": 1841.0}], "agreement": {"margin": 10.0, "all methods": {"on_each_member's_sign": {"agree": 2, "disagree": 0}, "on_each_pair's_order": {"agree": 0, "disagree": 0, "too_close_to_tell": 1}}, "HSE06 against r²SCAN": {"on_each_member's_sign": {"agree": 2, "disagree": 0}, "on_each_pair's_order": {"agree": 0, "disagree": 0, "too_close_to_tell": 1}, "mean_difference": -7.0, "mean_absolute_difference_as_percent_of_the_mean_size": 0.4, "mean_absolute_difference_in_changes_between_members_as_percent_of_their_mean_size": 55.6}, "PBEsol against r²SCAN": {"on_each_member's_sign": {"agree": 2, "disagree": 0}, "on_each_pair's_order": {"agree": 1, "disagree": 0}, "mean_difference": -133.0, "mean_absolute_difference_as_percent_of_the_mean_size": 6.9, "mean_absolute_difference_in_changes_between_members_as_percent_of_their_mean_size": 22.2}, "RPBE against r²SCAN": {"on_each_member's_sign": {"agree": 2, "disagree": 0}, "on_each_pair's_order": {"agree": 1, "disagree": 0}, "mean_difference": -73.0, "mean_absolute_difference_as_percent_of_the_mean_size": 3.8, "mean_absolute_difference_in_changes_between_members_as_percent_of_their_mean_size": 11.1}}}]}